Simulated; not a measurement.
{"material": "P6₃/mmc V₂AlC(0001) on Pnma YF₃(010)", "family": "metals on semiconductors and insulators", "design": {"substrate": "YF3", "film": "V2AlC", "fit": 1}, "method": "One abrupt interface between two stoichiometric slabs in vacuum, at 0 K, with the film strained to the substrate. Indices are on the axes of each space group's standard setting. Each crystal was relaxed beforehand in r²SCAN+rVV10 in VASP. The learned potential PET-MAD ranked its faces and endings, and with D3 chose the arrangement, and but for magnetic metals and some other magnets set the film's thinning and inner displacements and each slab's far face, which DFT holds as they are. r²SCAN+rVV10 in our DFT code (PAW, 480 eV, dipole correction) relaxed up to 6 Å on each side of the interface, and the same atoms of each slab alone, for up to three pairs of endings. The values are those of the pair with the highest work of separation less the cost of its two cuts, which is the potential's less what the bare slabs gain in DFT. Band edges are those of the unstrained bulk crystals in HSE06, plus any spin–orbit shift from r²SCAN in VASP, lined up by the atoms' potentials in each slab's middle, and followed to the interface along any field there.", "check_against_measurements": {"summary": "The barriers were compared with published measurements on 249 pairs, whatever face was measured and with a pair's two barriers related by its measured gap, and were 0.45 eV off for electrons and 0.53 for holes (root mean square), with the largest misses on wide gaps. Their differences between two substrates under one metal beat predicting none, though for electrons only narrowly without the gaps of over 5 eV, but those between two metals on one substrate didn't: they were 0.44 eV off against 0.38, though 70% of those measured at 0.2 eV or more had the right sign. The works were compared with those of 62 pairs, mostly from liquid drops on ceramics or glass and then raised by 28% (the median by which the solid metals' calculated surface energies exceed their liquids' measured surface tensions), and were 0.76 J/m² too high on average, most of all on nitrides, SiC and diamond, and their differences were worse than predicting none (1.04 against 0.54 J/m²). The dipole is unchecked. Where two metals' barriers were calculated to differ by 0.65 eV or more, the measured difference was typically a third of that, so a ranking of metals is the calculation's, and may not hold in real contacts. The 25 electron barriers that were calculated at 0.6 eV or less, with 1.5 eV or more for holes, were 0.5 eV too low on average. About a fifth of the library was added after this comparison: most of its magnets, ordered alloys and semimetals, every crystal of over 24 atoms, and those with Pr, Nd or a noble gas. Eleven electron barriers with those metals, seven of them Cr's, were then 0.77 eV off, or 0.43 without Cr on BN, which was 2.2 eV too low. Three more were stopped unfinished.", "properties": {"electron barrier": {"bar": "missed, with an error in a change of substrate of 0.63 eV, against a bar of 0.40 and 1.31 for predicting no change", "least_change_taken_as_resolved": "0.65 eV"}, "hole barrier": {"bar": "missed, with an error in a change of substrate of 0.80 eV, against a bar of 0.40 and 1.71 for predicting no change", "least_change_taken_as_resolved": "0.8 eV"}}, "failed": {"a barrier's change between two metals on one substrate": "an error of 0.44 eV, against a bar of 0.40 and 0.38 for predicting no change", "work of separation": "an error in a change of 1.04 J/m², against a bar of 0.45 and 0.54 for predicting no change"}}, "known_limit": "Against measurements of liquid metals on crystals with a gap, this method's works of separation did worse than predicting no change. They are those of ideal, clean faces, and can be many times the measured ones, above all on diamond, SiC and nitrides.", "warnings": ["Nothing tests whether the two crystals would react, or whether this interface could be grown. Other faces, endings or oxygen contents can give very different values."], "substrate": {"formula": "YF3", "space_group": "Pnma", "lattice_lengths_A": [6.37, 6.835, 4.34], "face": "(010)", "cells_in_the_ending": 1, "outer_planes_before_relaxing": "F₂, Y₂F₂ at 1.3 Å, F₂ at 2.6 Å", "hse06_gap_eV": 10.31, "r2scan_rvv10_gap_without_spin_orbit_coupling_eV": 8.72, "spin_orbit_coupling_included": true, "bare_ionisation_energy_eV": 10.79, "bare_electron_affinity_eV": 0.47}, "film": {"formula": "V2AlC", "space_group": "P6_3/mmc", "lattice_lengths_A": [2.88, 2.88, 13.097], "face": "(0001)", "cells_in_the_ending": 1, "outer_planes_before_relaxing": "V, C at 1.1 Å, V at 2.3 Å", "note": "The lattice lengths are the unstrained crystal's, and the bare levels the strained film's.", "bare_work_function_eV": 4.82}, "fit": "11 cells of V₂AlC(0001) on 3 of YF₃(010), with [5-4-10] along [101], in 82.9 Å² and 232 atoms; the film is strained by +4.0% and +0.9% in the plane and −1.6% along its normal", "values": {"electron_barrier_eV": 3.23, "hole_barrier_eV": 7.08, "work_of_separation_J_per_m2": 0.84, "shortest_distance_across_A": 2.05, "interface_dipole_eV": 1.12}, "standard_errors": {}, "definitions": {"electron_barrier_eV": "The substrate's conduction edge less the Fermi level.", "hole_barrier_eV": "The Fermi level less the substrate's valence edge.", "work_of_separation_J_per_m2": "The energy to part the interface into two relaxed slabs, with the film still strained.", "shortest_distance_across_A": "The shortest distance between an atom of the substrate and one of the film.", "interface_dipole_eV": "How far joining raises the film's levels against the substrate's, from where a common vacuum level puts them."}, "search": ["the learned potential PET-MAD, with D3's dispersion, relaxed 32 placings of 2 pairs of endings, and has a work of separation of 1.32 J/m² for this one", "YF₃ ends, before relaxing and in one cell of its face, in F₂, Y₂F₂ at 1.3 Å, F₂ at 2.6 Å", "V₂AlC ends, before relaxing and in one cell of its face, in V, C at 1.1 Å, V at 2.3 Å"], "other_endings": ["in the same DFT with V₂AlC ending in Al, V at 2.1 Å, which ranks 0.24 J/m² behind: electron barrier 2.90 eV, hole barrier 7.41 eV, dipole +0.86 eV and work of separation 0.57 J/m² (its joined cell's furthest atom, of F, moved 1.01 Å)"], "bonding": "shortest distance across 2.05 Å (V–F, the film's atom first); contacts within 1.17 times their covalent radii and 0.7 Å of both atoms' shortest: V–F 8.4 per nm² at 2.05–2.37 Å, V–Y 2.4 per nm² at 3.41–3.67 Å", "structure": {"cell_A": [[4.34, 6.37, 0.0], [-8.679, 6.37, 0.0], [0.0, 0.0, 46.08]], "symbols": "F F Y Y F F F F F F Y Y F F F F F F Y Y F F F F F F Y Y F F F F F F Y Y F F F F F F Y Y F F F F F F Y Y F F F F F F Y Y F F F F F F Y Y F F F F F F Y Y F F F F F F Y Y F F F F F F Y Y F F F F F F Y Y F F F F F F Y Y F F F F F F Y Y F F F F F F Y Y F F F F F F Y Y F F F F F F Y Y F F F F Al V C V Al V C V Al V C V Al V C V Al V C V Al V C V Al V C V Al V C V Al V C V Al V C V Al V C V Al V C V Al V C V Al V C V Al V C V Al V C V Al V C V Al V C V Al V C V Al V C V Al V C V Al V C V", "substrate_atoms": 144, "positions_from_the_learned_potential_A": [[-1.57, 10.56, 6.85], [-0.6, 7.38, 6.85], [-4.68, 5.56, 8.12], [-1.83, 8.74, 8.12], [-3.89, 9.69, 8.08], [-2.61, 6.5, 8.08], [-0.55, 7.42, 9.44], [-1.62, 10.61, 9.44], [-3.82, 11.7, 10.27], [-2.69, 8.51, 10.27], [-4.07, 7.21, 11.57], [-2.45, 10.39, 11.57], [-0.37, 9.42, 11.57], [-6.14, 6.23, 11.58], [-2.68, 8.5, 12.85], [-3.83, 11.68, 12.85], [-1.66, 10.61, 13.72], [-0.51, 7.43, 13.72], [-4.61, 5.54, 14.99], [-1.9, 8.72, 14.99], [-3.97, 9.69, 14.99], [-2.54, 6.5, 14.99], [-0.51, 7.43, 16.27], [-1.66, 10.61, 16.27], [-3.83, 11.68, 17.13], [-2.68, 8.5, 17.13], [-4.07, 7.2, 18.41], [-2.44, 10.39, 18.41], [-0.37, 9.42, 18.41], [-6.14, 6.24, 18.41], [-2.68, 8.5, 19.69], [-3.83, 11.68, 19.69], [-1.66, 10.61, 20.55], [-0.51, 7.43, 20.55], [-4.58, 5.5, 21.79], [-1.91, 8.71, 21.8], [-4.0, 9.68, 21.87], [-2.52, 6.5, 21.87], [-0.48, 7.48, 23.12], [-1.65, 10.6, 23.14], [-3.85, 11.66, 23.97], [-2.78, 8.51, 23.94], [-4.12, 7.16, 25.21], [-2.53, 10.32, 25.21], [-0.56, 9.43, 25.48], [-6.19, 6.21, 25.45], [-2.88, 8.49, 26.47], [-4.01, 11.49, 26.39], [2.77, 4.19, 6.85], [-4.94, 7.38, 6.85], [-4.68, 11.93, 8.12], [-6.17, 8.74, 8.12], [0.45, 3.32, 8.08], [-6.95, 6.5, 8.08], [-4.89, 7.42, 9.44], [2.72, 4.24, 9.44], [0.52, 5.33, 10.27], [-7.03, 8.51, 10.27], [0.27, 0.84, 11.57], [1.89, 4.02, 11.57], [-4.71, 9.42, 11.57], [2.54, 6.23, 11.58], [-7.02, 8.5, 12.85], [0.51, 5.31, 12.85], [2.68, 4.24, 13.72], [-4.85, 7.43, 13.72], [-4.61, 11.91, 14.99], [-6.24, 8.72, 14.99], [0.37, 3.32, 14.99], [-6.88, 6.5, 14.99], [-4.85, 7.43, 16.27], [2.68, 4.24, 16.27], [0.51, 5.31, 17.13], [-7.02, 8.5, 17.13], [0.27, 0.83, 18.41], [1.9, 4.02, 18.41], [-4.71, 9.42, 18.41], [2.54, 6.24, 18.41], [-7.02, 8.5, 19.69], [0.51, 5.31, 19.69], [2.68, 4.24, 20.55], [-4.85, 7.43, 20.55], [-4.62, 11.89, 21.79], [-6.25, 8.69, 21.81], [0.37, 3.29, 21.88], [-6.91, 6.5, 21.84], [-4.88, 7.34, 23.12], [2.62, 4.22, 23.16], [0.54, 5.41, 24.04], [-6.98, 8.37, 24.06], [0.25, 0.73, 25.29], [1.79, 3.97, 25.25], [-4.86, 9.35, 25.26], [2.35, 6.26, 25.71], [-7.13, 8.5, 26.71], [-0.09, 4.88, 26.34], [-1.57, 4.19, 6.85], [-0.6, 1.01, 6.85], [-0.34, 5.56, 8.12], [-1.83, 2.38, 8.12], [-3.89, 3.32, 8.08], [1.73, 6.5, 8.08], [-0.55, 1.05, 9.44], [-1.62, 4.24, 9.44], [-3.82, 5.33, 10.27], [-2.69, 2.14, 10.27], [0.27, 7.21, 11.57], [-2.45, 4.02, 11.57], [-0.37, 3.05, 11.57], [-1.8, 6.23, 11.58], [-2.68, 2.13, 12.85], [-3.83, 5.31, 12.85], [-1.66, 4.24, 13.72], [-0.51, 1.06, 13.72], [-0.27, 5.54, 14.99], [-1.9, 2.35, 14.99], [-3.97, 3.32, 14.99], [1.8, 6.5, 14.99], [-0.51, 1.06, 16.27], [-1.66, 4.24, 16.27], [-3.83, 5.31, 17.13], [-2.68, 2.13, 17.13], [0.27, 7.2, 18.41], [-2.44, 4.02, 18.41], [-0.37, 3.05, 18.41], [-1.8, 6.24, 18.41], [-2.68, 2.13, 19.69], [-3.83, 5.31, 19.69], [-1.66, 4.24, 20.55], [-0.51, 1.06, 20.55], [-0.24, 5.55, 21.79], [-1.91, 2.35, 21.81], [-3.96, 3.32, 21.83], [1.81, 6.5, 21.83], [-0.61, 0.98, 23.2], [-1.6, 4.29, 23.07], [-3.78, 5.26, 24.03], [-2.7, 2.27, 24.02], [0.3, 7.37, 25.3], [-2.08, 4.24, 25.2], [-0.31, 2.88, 25.09], [-1.78, 6.49, 25.18], [-2.64, 2.51, 26.44], [-3.53, 5.35, 26.51], [3.88, 6.43, 39.23], [2.17, 6.24, 37.04], [3.22, 4.9, 35.95], [3.88, 6.44, 34.85], [2.18, 6.26, 32.72], [3.86, 6.43, 30.57], [3.23, 4.88, 29.41], [2.19, 6.23, 28.37], [-0.85, 2.96, 39.23], [-2.56, 2.77, 37.04], [-1.51, 1.42, 35.95], [-0.85, 2.97, 34.85], [-2.55, 2.78, 32.72], [-0.85, 2.98, 30.56], [-1.48, 1.42, 29.43], [-2.59, 2.7, 28.41], [1.51, 4.69, 39.23], [-0.2, 4.5, 37.04], [0.86, 3.16, 35.95], [1.52, 4.7, 34.85], [-0.19, 4.52, 32.72], [1.53, 4.72, 30.58], [0.82, 3.21, 29.48], [-0.18, 4.6, 28.36], [-3.61, 4.11, 39.23], [-5.32, 3.93, 37.04], [0.07, 8.95, 35.95], [-3.61, 4.13, 34.85], [-5.31, 3.94, 32.72], [-3.6, 4.12, 30.59], [0.08, 8.94, 29.51], [-1.02, 10.27, 28.48], [-1.25, 5.85, 39.23], [-2.96, 5.66, 37.04], [-1.9, 4.32, 35.95], [-1.25, 5.86, 34.85], [-2.95, 5.68, 32.72], [-1.25, 5.84, 30.59], [-1.9, 4.3, 29.42], [-3.0, 5.65, 28.44], [1.12, 7.59, 39.23], [-0.59, 7.4, 37.04], [0.46, 6.05, 35.95], [1.12, 7.6, 34.85], [-0.58, 7.41, 32.72], [1.16, 7.6, 30.59], [0.5, 6.06, 29.5], [-0.59, 7.38, 28.56], [-6.38, 5.27, 39.23], [-3.75, 11.45, 37.04], [-2.69, 10.11, 35.95], [-6.37, 5.28, 34.85], [-3.74, 11.47, 32.72], [-6.39, 5.28, 30.6], [-2.72, 10.11, 29.46], [-3.73, 11.5, 28.37], [-4.01, 7.01, 39.23], [-5.72, 6.82, 37.04], [-4.67, 5.47, 35.95], [-4.01, 7.02, 34.85], [-5.71, 6.83, 32.72], [-4.02, 7.01, 30.6], [-4.69, 5.46, 29.48], [-5.73, 6.81, 28.47], [-1.64, 8.75, 39.23], [-3.35, 8.56, 37.04], [-2.3, 7.21, 35.95], [-1.64, 8.76, 34.85], [-3.34, 8.57, 32.72], [-1.65, 8.76, 30.61], [-2.34, 7.19, 29.49], [-3.34, 8.52, 28.42], [-6.77, 8.17, 39.23], [0.2, 1.61, 37.04], [-7.43, 6.63, 35.95], [-6.77, 8.18, 34.85], [0.21, 1.62, 32.72], [-6.76, 8.19, 30.62], [-7.43, 6.63, 29.51], [0.26, 1.61, 28.47], [-4.4, 9.9, 39.23], [-6.11, 9.72, 37.04], [-5.06, 8.37, 35.95], [-4.4, 9.92, 34.85], [-6.1, 9.73, 32.72], [-4.4, 9.92, 30.56], [-5.04, 8.35, 29.48], [-6.18, 9.67, 28.46]], "relaxed_positions_A": [[-1.57, 10.56, 6.85], [-0.6, 7.38, 6.85], [-4.68, 5.56, 8.12], [-1.83, 8.74, 8.12], [-3.89, 9.69, 8.08], [-2.61, 6.5, 8.08], [-0.55, 7.42, 9.44], [-1.62, 10.61, 9.44], [-3.82, 11.7, 10.27], [-2.69, 8.51, 10.27], [-4.07, 7.21, 11.57], [-2.45, 10.39, 11.57], [-0.37, 9.42, 11.57], [-6.14, 6.23, 11.58], [-2.68, 8.5, 12.85], [-3.83, 11.68, 12.85], [-1.66, 10.61, 13.72], [-0.51, 7.43, 13.72], [-4.61, 5.54, 14.99], [-1.9, 8.72, 14.99], [-3.97, 9.69, 14.99], [-2.54, 6.5, 14.99], [-0.51, 7.43, 16.27], [-1.66, 10.61, 16.27], [-3.83, 11.68, 17.13], [-2.68, 8.5, 17.13], [-4.07, 7.2, 18.41], [-2.44, 10.39, 18.41], [-0.37, 9.42, 18.41], [-6.14, 6.24, 18.41], [-2.68, 8.5, 19.69], [-3.83, 11.68, 19.69], [-1.66, 10.61, 20.55], [-0.51, 7.43, 20.55], [-4.59, 5.52, 21.83], [-1.9, 8.73, 21.83], [-4.0, 9.69, 21.83], [-2.54, 6.52, 21.83], [-0.48, 7.48, 23.09], [-1.64, 10.62, 23.12], [-3.85, 11.66, 23.95], [-2.79, 8.53, 23.92], [-4.1, 7.17, 25.24], [-2.52, 10.34, 25.23], [-0.57, 9.4, 25.36], [-6.18, 6.23, 25.4], [-2.89, 8.52, 26.48], [-3.98, 11.51, 26.4], [2.77, 4.19, 6.85], [-4.94, 7.38, 6.85], [-4.68, 11.93, 8.12], [-6.17, 8.74, 8.12], [0.45, 3.32, 8.08], [-6.95, 6.5, 8.08], [-4.89, 7.42, 9.44], [2.72, 4.24, 9.44], [0.52, 5.33, 10.27], [-7.03, 8.51, 10.27], [0.27, 0.84, 11.57], [1.89, 4.02, 11.57], [-4.71, 9.42, 11.57], [2.54, 6.23, 11.58], [-7.02, 8.5, 12.85], [0.51, 5.31, 12.85], [2.68, 4.24, 13.72], [-4.85, 7.43, 13.72], [-4.61, 11.91, 14.99], [-6.24, 8.72, 14.99], [0.37, 3.32, 14.99], [-6.88, 6.5, 14.99], [-4.85, 7.43, 16.27], [2.68, 4.24, 16.27], [0.51, 5.31, 17.13], [-7.02, 8.5, 17.13], [0.27, 0.83, 18.41], [1.9, 4.02, 18.41], [-4.71, 9.42, 18.41], [2.54, 6.24, 18.41], [-7.02, 8.5, 19.69], [0.51, 5.31, 19.69], [2.68, 4.24, 20.55], [-4.85, 7.43, 20.55], [-4.63, 11.9, 21.82], [-6.24, 8.7, 21.85], [0.37, 3.3, 21.86], [-6.91, 6.51, 21.82], [-4.88, 7.35, 23.11], [2.62, 4.25, 23.13], [0.45, 5.37, 24.02], [-6.99, 8.39, 24.03], [0.24, 0.73, 25.29], [1.78, 3.97, 25.26], [-4.88, 9.34, 25.22], [2.39, 6.25, 25.44], [-7.21, 8.53, 26.74], [-0.1, 4.83, 26.36], [-1.57, 4.19, 6.85], [-0.6, 1.01, 6.85], [-0.34, 5.56, 8.12], [-1.83, 2.38, 8.12], [-3.89, 3.32, 8.08], [1.73, 6.5, 8.08], [-0.55, 1.05, 9.44], [-1.62, 4.24, 9.44], [-3.82, 5.33, 10.27], [-2.69, 2.14, 10.27], [0.27, 7.21, 11.57], [-2.45, 4.02, 11.57], [-0.37, 3.05, 11.57], [-1.8, 6.23, 11.58], [-2.68, 2.13, 12.85], [-3.83, 5.31, 12.85], [-1.66, 4.24, 13.72], [-0.51, 1.06, 13.72], [-0.27, 5.54, 14.99], [-1.9, 2.35, 14.99], [-3.97, 3.32, 14.99], [1.8, 6.5, 14.99], [-0.51, 1.06, 16.27], [-1.66, 4.24, 16.27], [-3.83, 5.31, 17.13], [-2.68, 2.13, 17.13], [0.27, 7.2, 18.41], [-2.44, 4.02, 18.41], [-0.37, 3.05, 18.41], [-1.8, 6.24, 18.41], [-2.68, 2.13, 19.69], [-3.83, 5.31, 19.69], [-1.66, 4.24, 20.55], [-0.51, 1.06, 20.55], [-0.25, 5.57, 21.82], [-1.9, 2.36, 21.84], [-3.96, 3.33, 21.8], [1.8, 6.51, 21.81], [-0.59, 1.0, 23.15], [-1.64, 4.3, 23.02], [-3.77, 5.28, 24.01], [-2.7, 2.28, 23.99], [0.33, 7.38, 25.34], [-2.06, 4.25, 25.18], [-0.33, 2.86, 25.02], [-1.76, 6.5, 25.17], [-2.65, 2.59, 26.44], [-3.49, 5.33, 26.53], [3.89, 6.42, 39.29], [2.19, 6.23, 37.11], [3.24, 4.89, 36.02], [3.9, 6.43, 34.92], [2.2, 6.25, 32.79], [3.89, 6.41, 30.62], [3.24, 4.86, 29.5], [2.17, 6.22, 28.51], [-0.84, 2.95, 39.29], [-2.55, 2.76, 37.11], [-1.5, 1.41, 36.02], [-0.84, 2.96, 34.92], [-2.54, 2.77, 32.79], [-0.83, 2.96, 30.62], [-1.49, 1.41, 29.52], [-2.56, 2.69, 28.49], [1.53, 4.68, 39.29], [-0.18, 4.5, 37.11], [0.87, 3.15, 36.02], [1.53, 4.7, 34.92], [-0.17, 4.51, 32.79], [1.53, 4.68, 30.64], [0.85, 3.18, 29.52], [-0.18, 4.58, 28.46], [-3.6, 4.11, 39.29], [-5.31, 3.92, 37.11], [0.08, 8.94, 36.02], [-3.6, 4.12, 34.92], [-5.3, 3.93, 32.79], [-3.59, 4.11, 30.64], [0.11, 8.93, 29.58], [-1.01, 10.22, 28.57], [-1.23, 5.84, 39.29], [-2.94, 5.65, 37.11], [-1.89, 4.31, 36.02], [-1.23, 5.85, 34.92], [-2.93, 5.67, 32.79], [-1.24, 5.82, 30.65], [-1.89, 4.28, 29.5], [-2.97, 5.64, 28.5], [1.13, 7.58, 39.29], [-0.58, 7.39, 37.11], [0.48, 6.04, 36.02], [1.14, 7.59, 34.92], [-0.57, 7.4, 32.79], [1.17, 7.58, 30.67], [0.49, 6.03, 29.58], [-0.58, 7.37, 28.64], [-6.36, 5.26, 39.29], [-3.73, 11.44, 37.11], [-2.68, 10.1, 36.02], [-6.36, 5.27, 34.92], [-3.72, 11.46, 32.79], [-6.38, 5.27, 30.65], [-2.7, 10.08, 29.54], [-3.73, 11.44, 28.46], [-4.0, 7.0, 39.29], [-5.7, 6.81, 37.11], [-4.65, 5.47, 36.02], [-3.99, 7.01, 34.92], [-5.69, 6.83, 32.79], [-4.0, 6.99, 30.64], [-4.67, 5.44, 29.52], [-5.71, 6.77, 28.54], [-1.63, 8.74, 39.29], [-3.34, 8.55, 37.11], [-2.28, 7.2, 36.02], [-1.63, 8.75, 34.92], [-3.33, 8.56, 32.79], [-1.65, 8.73, 30.67], [-2.32, 7.18, 29.54], [-3.34, 8.53, 28.48], [-6.76, 8.16, 39.29], [0.21, 1.6, 37.11], [-7.41, 6.62, 36.02], [-6.76, 8.17, 34.92], [0.22, 1.61, 32.79], [-6.76, 8.15, 30.67], [-7.44, 6.62, 29.52], [0.22, 1.62, 28.52], [-4.39, 9.9, 39.29], [-6.1, 9.71, 37.11], [-5.05, 8.36, 36.02], [-4.39, 9.91, 34.92], [-6.09, 9.72, 32.79], [-4.4, 9.9, 30.63], [-5.04, 8.33, 29.54], [-6.13, 9.66, 28.53]], "largest_force_eV_per_A": 0.056}, "run_times": ["structure search with the learned potential PET-MAD and D3 (232 atoms): 422 s on 16 vCPUs (Intel Xeon).", "r²SCAN+rVV10 potentials and edges of a bulk crystal in our DFT code (16 atoms): 5 s on 16 vCPUs (AMD EPYC).", "HSE06 band edges of a bulk crystal in our DFT code (16 atoms): 9 s on 16 vCPUs (Intel Xeon).", "r²SCAN+rVV10 relaxation of a slab in our DFT code, 5 runs (88 to 232 atoms): 48 to 783 s each on 16 vCPUs (AMD EPYC, Intel Xeon).", "r²SCAN+rVV10 single point of a slab in our DFT code, 2 runs (232 atoms): 260 to 387 s each on 60 vCPUs (AMD EPYC).", "r²SCAN+rVV10 single point of a slab in our DFT code, 3 runs (88 to 144 atoms): 23 to 160 s each on 16 vCPUs (AMD EPYC)."]}